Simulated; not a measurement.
{"subject": "Segregation of H to the Σ5 (210)[001] symmetric tilt boundary of Mo (bcc)", "series": ["Guests at the Σ5 (210)[001] symmetric tilt boundary of Mo (bcc), in which the guest changes", "H at the grain boundaries of Mo (bcc), in which the boundary changes", "H at the Σ5 (210)[001] symmetric tilt boundary of bcc metals, in which the host changes"], "method": "Plane-wave PAW r²SCAN, at a cutoff of 510 eV, with no spin–orbit coupling, zero-point energy or entropy. The periodic cell has 146 sites and one guest for every 0.89 nm² of the boundary, 7.0 Å from its images. Its size is fixed, and its second boundary, whose atoms are held, is 13.1 Å away. The learned potential PET-MAD proposed forms at the boundary from 94 starts. r²SCAN relaxed 13 of those forms, mostly the likeliest to be lowest. The perfect crystal, in a cell of 128 sites, was searched likewise. The starts had the guest both on sites and in holes, and an atom that it replaces goes to the perfect crystal. A guest beside a vacancy wasn't tried, and a large one may lie lower there. Relaxations ran to 0.015 eV/Å, looser than the program's default, on 4 k-points with a Gaussian smearing of 0.25 eV. Each energy is a single point on 24 k-points, at a smearing of 0.15 eV, with a search for lower electronic states, extrapolated to no smearing. In those the program solves a few k-points and interpolates to the rest, which isn't its default, and the search's trials take a coarser mesh. The other cells' meshes are about as dense. The other methods are such single points on r²SCAN's lowest structures, scaled to their own volume of Mo: PBEsol (480 eV, lengths × 0.9932) and RPBE (480 eV, lengths × 1.008). Neighbours are an element's atoms up to 1.25 times as far as its nearest. A segregation energy is a form's energy less that of the guest's lowest form in the perfect crystal, so a negative one means that the boundary binds it. Whether the guest would dissolve or precipitate isn't tested.", "known_errors": "In our tests on 14 cases in metals, twice the area moved the lowest segregation energy by 0.04 eV on average (6% of the mean size, and at most 0.20 eV), and the change in the work of separation by 0.05 eV on average (5% of the mean size, and at most 0.39 eV). Harder searches on other potentials found a form over 0.05 eV lower, in the bulk or at the boundary, in none of 40 random cases, and on the faces in 1 of 40.", "lab_check": "This sort missed its lab check, of segregation energies in metals. Differences between guests' enthalpies in one metal were off by 0.43 eV, or 139% of their measured size. The median of three of our higher-energy boundaries stood for a polycrystal. Ours is the lowest site's energy at 0 K, while a measurement is made hot, and averages over many sites.", "clean_boundary": {"method": "r²SCAN", "crystal": "bcc", "sigma": 5, "disorientation_deg": 36.87, "energy_J_m2": 2.16, "excess_volume_A": 0.24, "work_of_separation_J_m2": 4.6, "roomiest_hole_radius_A": 2.07, "roomiest_hole_radius_in_the_bulk_A": 1.76, "repeat_in_coincidence_cells": 4, "found_by": "A search of 8,089 trials on interatomic potentials, ranked by the learned PET-MAD, varied the grains' slide, the boundary's number of atoms and its repeat, at the crystal's composition. r²SCAN relaxed the lowest candidates, and this is the lowest of those that ended soundly, or the simplest that ties with it. Another form lies within 3% of its energy."}, "in_the_perfect_crystal": [{"form": "interstitial", "r²SCAN": {"nearest_site_of_the_clean_cell_A": 1.76, "guest_to_neighbours_A": {"Mo": [1.83, 1.83, 1.83, 1.83]}, "guest_Voronoi_volume_A3": 8.8, "largest_move_of_the_host_A": 0.07, "guest_Bader_charge_e": -0.56}}], "at_the_boundary": [{"form": "interstitial, 0.4 Å from the plane", "such_places_per_nm2": 2.25, "r²SCAN": {"nearest_site_of_the_clean_cell_A": 1.98, "guest_to_neighbours_A": {"Mo": [2.0, 2.07, 2.09, 2.13, 2.13, 2.39]}, "guest_Voronoi_volume_A3": 10.0, "largest_move_of_the_host_A": 0.14, "guest_Bader_charge_e": -0.51, "segregation_energy_eV": -0.89}}, {"form": "interstitial, 0.4 Å from the plane", "such_places_per_nm2": 2.25, "r²SCAN": {"nearest_site_of_the_clean_cell_A": 1.79, "guest_to_neighbours_A": {"Mo": [2.0, 2.05, 2.11, 2.11, 2.14, 2.39]}, "guest_Voronoi_volume_A3": 10.0, "largest_move_of_the_host_A": 0.41, "guest_Bader_charge_e": -0.51, "segregation_energy_eV": -0.86}}, {"form": "interstitial, 0.3 Å from the plane", "such_places_per_nm2": 2.25, "r²SCAN": {"nearest_site_of_the_clean_cell_A": 1.94, "guest_to_neighbours_A": {"Mo": [1.97, 1.98, 2.0, 2.0]}, "guest_Voronoi_volume_A3": 10.8, "largest_move_of_the_host_A": 0.08, "guest_Bader_charge_e": -0.53, "segregation_energy_eV": -0.84}}, {"form": "interstitial, 0.4 Å from the plane", "such_places_per_nm2": 2.25, "r²SCAN": {"nearest_site_of_the_clean_cell_A": 1.78, "guest_to_neighbours_A": {"Mo": [2.0, 2.05, 2.11, 2.12, 2.13, 2.39]}, "guest_Voronoi_volume_A3": 10.0, "largest_move_of_the_host_A": 0.75, "guest_Bader_charge_e": -0.5, "segregation_energy_eV": -0.84}}, {"form": "interstitial, 0.5 Å from the plane", "such_places_per_nm2": 2.25, "r²SCAN": {"nearest_site_of_the_clean_cell_A": 1.91, "guest_to_neighbours_A": {"Mo": [1.95, 1.96, 1.97, 1.98]}, "guest_Voronoi_volume_A3": 10.8, "largest_move_of_the_host_A": 0.08, "guest_Bader_charge_e": -0.53, "segregation_energy_eV": -0.82}}, {"form": "interstitial, 0.5 Å from the plane", "such_places_per_nm2": 2.25, "r²SCAN": {"nearest_site_of_the_clean_cell_A": 1.9, "guest_to_neighbours_A": {"Mo": [1.96, 1.97, 1.97, 1.98]}, "guest_Voronoi_volume_A3": 10.7, "largest_move_of_the_host_A": 0.07, "guest_Bader_charge_e": -0.52, "segregation_energy_eV": -0.79}}], "lowest_form": {"segregation_energy_eV": {"r²SCAN": -0.89, "PBEsol": -0.93, "RPBE": -0.83}, "agreement": "The methods agree on the sign. In r²SCAN, PBEsol and RPBE the boundary binds the guest. They span 0.10 eV, or 11% of the largest."}, "cohesion": {"method": "The cell is parted at the weakest cut that was found for the clean boundary (others may be as weak) by 13 Å of vacuum, with a dipole correction, and relaxed. The change in the work of separation is the guest's energy on the faces less that in its lowest form at the boundary (Rice and Wang's measure), so a positive one strengthens it and a negative one embrittles it. This is ideal brittle parting, with no plasticity, and it matters only as far as the guest gathers there. r²SCAN relaxed 3 of the potential's forms on the faces. Places that would also send a loosely bound Mo atom of the face to the perfect crystal aren't counted.", "lab_check": "This sort passed its lab check, of the sign of a guest's effect on cohesion in metals. Most of those measurements are loose, and the size of the change is unchecked.", "with_the_guest_in_its_lowest_form_on_or_just_under_either_face": {"form": "added, 0.2 Å beyond the outermost plane of a face", "r²SCAN": {"guest_to_neighbours_A": {"Mo": [1.99, 2.02, 2.02]}, "largest_move_of_the_host_A": 0.06, "guest_Bader_charge_e": -0.55, "change_in_work_function_eV": -0.01, "segregation_energy_eV": -1.61}, "change_in_work_of_separation_eV_per_guest": {"r²SCAN": -0.72, "PBEsol": -0.59, "RPBE": -0.68}, "at_this_coverage": {"r²SCAN": {"J_m2": -0.13, "percent_of_the_clean_work": -2.8}}, "agreement": "The methods agree on the sign. In r²SCAN, PBEsol and RPBE it lowers the work of separation of the boundary. They span 0.13 eV, or 18% of the largest."}, "with_the_guest_left_where_that_cut_finds_it": {"form": "added, in the outermost plane of a face", "r²SCAN": {"guest_to_neighbours_A": {"Mo": [1.92, 2.02, 2.04]}, "largest_move_of_the_host_A": 0.04, "guest_Bader_charge_e": -0.5, "change_in_work_function_eV": -0.03, "segregation_energy_eV": -1.45}, "change_in_work_of_separation_eV_per_guest": {"r²SCAN": -0.56, "PBEsol": -0.47, "RPBE": -0.54}, "at_this_coverage": {"r²SCAN": {"J_m2": -0.1, "percent_of_the_clean_work": -2.2}}, "agreement": "The methods agree on the sign. In r²SCAN, PBEsol and RPBE it lowers the work of this parting, which isn't the easiest. They span 0.09 eV, or 16% of the largest."}}, "structure": {"about": "The lowest form at the boundary, relaxed in r²SCAN, in Å, from the guest outwards. The boundary is normal to z.", "cell": [[12.603, 0.0, 0.0], [0.0, 7.045, 0.0], [0.0, 0.0, 26.192]], "atoms": "H 0.00 0.00 0.00; Mo -0.02 0.76 1.85; Mo -1.26 -1.62 0.26; Mo 1.34 -1.59 0.20; Mo 1.60 0.89 -1.08; Mo -1.62 0.87 -1.07; Mo -0.01 -1.21 -2.06; Mo -0.01 3.02 -0.60; Mo 1.59 -1.26 2.77; Mo -1.66 -1.25 2.79; Mo -0.01 1.57 -3.31; Mo 3.09 0.83 1.90; Mo 1.58 3.06 1.46; Mo -1.64 3.04 1.48; Mo -3.15 0.83 1.91; Mo -3.12 -1.22 -1.96; Mo 3.11 -1.22 -1.99; Mo -3.75 -1.55 0.52; Mo 3.82 -1.51 0.48; Mo -1.59 -0.52 -4.02; Mo 1.57 -0.51 -4.03; Mo 3.11 3.06 -0.60; Mo -3.13 3.05 -0.59; Mo 1.55 -3.35 -2.65; Mo -1.57 -3.35 -2.63; Mo 1.54 1.55 4.12; Mo -1.61 1.55 4.14; Mo -3.16 1.57 -3.26; Mo 3.15 1.57 -3.28; Mo -0.04 -3.36 3.47; Mo -0.03 -0.53 4.84; Mo 4.75 0.81 -0.98; Mo -4.77 0.79 -0.97; Mo 0.00 -2.65 -4.76; Mo 4.71 -1.22 2.91; Mo -4.76 -1.22 2.92; Mo 3.14 -3.36 3.50; Mo 4.73 3.03 1.48; Mo 3.11 -0.52 4.88; Mo -3.21 -3.37 3.51; Mo -4.77 3.01 1.49; Mo -3.18 -0.53 4.89; Mo -1.58 2.28 -5.41; Mo 1.57 2.28 -5.42; Mo 0.00 0.18 -6.15; Mo -4.74 -0.51 -3.97; Mo 4.73 -0.51 -3.98; Mo -3.15 -2.65 -4.71; Mo 3.15 -2.65 -4.73; Mo 4.70 -3.35 -2.60; Mo -4.72 -3.35 -2.59; Mo 1.54 -2.66 5.56; Mo -1.61 -2.67 5.58; Mo 4.69 1.56 4.17; Mo -6.28 -1.60 0.75; Mo -4.76 1.56 4.18; Mo 6.26 0.87 1.95; Mo -0.04 2.28 6.26; Mo 6.29 -1.24 -1.82; Mo -3.15 0.18 -6.10; Mo 3.15 0.18 -6.12; Mo 6.28 3.08 -0.57; Mo 1.54 0.17 6.96; Mo -1.61 0.17 6.97; Mo 6.30 1.56 -3.22; Mo -1.58 -1.93 -6.83; Mo 1.57 -1.93 -6.84; Mo 3.12 2.28 6.27; Mo -3.19 2.27 6.29; Mo 4.72 2.29 -5.38; Mo -4.73 2.29 -5.37; Mo 4.70 -2.66 5.62; Mo -4.76 -2.67 5.64; Mo -0.04 -1.94 7.67; Mo 6.27 -3.36 3.54; Mo 6.27 -0.53 4.91; Mo 0.00 3.01 -7.55; Mo 6.30 -2.65 -4.67; Mo -1.57 0.87 -8.23; Mo 4.69 0.17 7.01; Mo 1.57 0.87 -8.25; Mo -4.76 0.17 7.03; Mo -4.73 -1.93 -6.79; Mo 4.72 -1.93 -6.81; Mo 3.12 -1.93 7.70; Mo -3.18 -1.94 7.71; Mo -3.16 3.01 -7.48; Mo 3.15 3.01 -7.51; Mo 6.30 0.18 -6.07; Mo 1.54 3.00 8.35; Mo -1.61 3.00 8.37; Mo 0.00 -1.20 -8.99; Mo -0.04 0.86 9.07; Mo 6.27 2.27 6.31; Mo -4.73 0.87 -8.19; Mo 4.72 0.87 -8.20; Mo -3.15 -1.22 -8.93; Mo 3.15 -1.21 -8.95; Mo 3.12 0.86 9.09; Mo -3.20 0.86 9.11; Mo 1.54 -1.22 9.80; Mo -1.61 -1.22 9.81; Mo 4.69 3.00 8.41; Mo -4.76 3.00 8.43; Mo 6.27 -1.94 7.73; Mo 6.30 3.01 -7.45; Mo -1.59 -3.35 -9.61; Mo 1.58 -3.35 -9.63; Mo -0.01 1.59 -10.38; Mo -3.17 1.57 -10.20; Mo 3.20 1.58 -10.28; Mo -0.02 -3.35 10.45; Mo 4.69 -1.21 9.84; Mo 6.30 -1.21 -8.91; Mo -4.76 -1.21 9.88; Mo 6.27 0.86 9.14; Mo -4.74 -3.34 -9.56; Mo 4.75 -3.34 -9.58; Mo 1.54 1.56 11.06; Mo -1.59 1.57 11.09; Mo -1.54 -0.47 -11.22; Mo 1.55 -0.44 -11.25; Mo 3.10 -3.34 10.47; Mo -3.17 -3.35 10.50; Mo -0.02 -2.72 -11.64; Mo -0.06 -0.53 12.03; Mo 6.30 1.56 -10.17; Mo -4.71 -0.53 -11.14; Mo 4.70 -0.50 -11.18; Mo 4.64 1.58 11.17; Mo -4.75 1.59 11.26; Mo -3.19 -2.69 -11.61; Mo 3.17 -2.69 -11.62; Mo 3.14 -0.50 12.06; Mo -3.22 -0.47 12.10; Mo 6.26 -3.35 10.51; Mo 1.53 -2.65 12.49; Mo -1.57 -2.69 12.50; Mo -2.38 1.85 -12.65; Mo 0.11 1.94 -12.94; Mo 2.67 1.94 -12.78; Mo -4.87 1.94 -12.36; Mo -6.30 -2.65 -11.61; Mo 4.67 -2.69 12.50; Mo -4.74 -2.72 12.53; Mo 6.29 -0.44 12.13; Mo 5.17 1.94 -12.52"}, "run_times": ["relaxations with the learned potential PET-MAD, which propose the guest's sites, 3 runs (128 to 146 atoms): 63 to 488 s each on 16 vCPUs (AMD EPYC).", "r²SCAN relaxation, 21 runs (128 to 147 atoms): 151 to 2,281 s each on 8 vCPUs (AMD EPYC, Intel Xeon).", "r²SCAN single point, with a search for lower electronic states, in the DFT code, 12 runs (128 to 147 atoms): 35 to 80 s each on one H200.", "PBEsol stresses of the perfect crystal, for its lattice, in the DFT code (1 atoms): 5 s on 16 vCPUs (AMD EPYC).", "PBEsol single point, with a search for lower electronic states, in the DFT code, 5 runs (129 to 147 atoms): 26 to 51 s each on one H200.", "PBEsol single point, with a search for lower electronic states, in the DFT code (128 atoms): 269 s on 16 vCPUs (AMD EPYC).", "RPBE stresses of the perfect crystal, for its lattice, in the DFT code (1 atoms): 4 s on 16 vCPUs (AMD EPYC).", "RPBE single point, with a search for lower electronic states, in the DFT code, 5 runs (129 to 147 atoms): 21 to 38 s each on one H200.", "RPBE single point, with a search for lower electronic states, in the DFT code (128 atoms): 164 s on 16 vCPUs (AMD EPYC).", "r²SCAN relaxation, 2 runs (145 to 146 atoms): 369 to 383 s each on 16 vCPUs (AMD EPYC).", "r²SCAN relaxation, 4 runs (145 to 146 atoms): 18 to 19 s each on one H100.", "r²SCAN relaxation, 2 runs (147 atoms): 18 to 19 s each on one H200.", "PBEsol single point, with a search for lower electronic states, in the DFT code (147 atoms): 47 s on one H100.", "RPBE single point, with a search for lower electronic states, in the DFT code (147 atoms): 53 s on one H100."]}